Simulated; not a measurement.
{"formula": "BaTa2O6", "space_group": "Pbam", "property": "pair of antisites", "of": {"defect": "Ba and Ta on each other's sites", "ends_as": "another defect, in which an exchanged atom lies far from the site that it was given", "charge": 0}, "method": {"name": "r²SCAN supercell, relaxed in a fixed cell", "program": "dft", "known_error": "It wasn't checked against measurement; in our tests larger cells changed it by up to 0.52 eV, and may change it by more where the two atoms aren't neighbours or leave their sites."}, "notes": ["Two nearby atoms of unlike elements, from among Ba and Ta, were exchanged in a supercell of 108 atoms that repeats every 12.1 Å, and all atoms were relaxed in the fixed cell.", "Only the neutral defect was calculated, though in a crystal with a gap a charged one may cost less.", "The values leave out spin–orbit coupling.", "The remaining notes are on the crystal's structure and ground state.", "In a wide-gap oxide of Ti, V, Nb, Ta, Mo or W, the gap in r²SCAN is typically 0 to 15% below the measured edge of absorption, by our tests."], "caution": "Some of these results are doubtful; see the notes after them.", "structure": {"cell": {"a": 6.097, "b": 10.448, "c": 3.916}, "sites": [["Ba", "2a", 0, 0, 0], ["Ta", "4h", 0.0514, 0.3502, 0.5], ["O", "4g", 0.0862, 0.3473, 0], ["O", "4h", 0.1185, 0.8027, 0.5], ["O", "4h", 0.1959, 0.5359, 0.5]], "relaxed_in": "r²SCAN", "starting_structure": "a guess, made by putting other elements into another crystal's structure, and relaxing or resizing it with learned potentials"}, "values": {"energy_to_exchange_two_nearby_atoms_eV": 6.08}, "ground_state": {"method": "r²SCAN", "program": "dft", "energy_above_hull_meV_per_atom": 0, "magnetic_order": "none"}, "notes_on_the_results": {"notes": ["The cheapest pair is Ba–Ta (4.16 Å), whose exchange takes 6.08 eV.", "The exchanged Ta ends 1.1 Å and the exchanged Ba ends 1.1 Å from the site that it was given, so the energy is that of what the swap turns into, and not of a plain pair of antisites. The distances that shorten by 0.4 Å or more, to under 3.6 Å, are 1 O–Ta from 2.93 to 1.73 Å, 2 O–Ta from 2.72 to 1.98 Å, 1 O–Ta from 3.63 to 2.01 Å, 1 O–Ta from 2.93 to 2.16 Å, 1 Ta–Ta from 3.70 to 3.17 Å, 2 Ta–Ta from 4.16 to 3.37 Å and 38 more, which may include new bonds. In all, 2 Ta, 1 Ba and 2 O move by 0.8 to 2.8 Å.", "The crystal's gap in r²SCAN is 3.47 eV, and the swap leaves no level deep in it, and no free electrons or holes.", "One Ba lies 7.1 Å away, about as far as the supercell reaches, yet its bond to one O, which is 4.7 Å from the defect, goes from 2.93 to 2.75 Å. So the distortion may be that of the defect and its copies together, and a lone one's may differ. A learned potential (PET-OMat) gave DFT its first guess, and found no other low minimum by pushing the atoms around this pair, leaving aside any in which it goes back. Further pairs were relaxed only with that potential, which puts Ba–Ta (3.71 Å) and Ba–Ta (4.19 Å) higher, though it can misrank them."]}, "run_times": {"this_property": ["The learned potential PET-OMat, relaxations of a supercell with an antisite pair (108 atoms, 3 defect positions): 3.3 min on 16 vCPUs (AMD EPYC).", "r²SCAN relaxation in a fixed cell, 2 runs (108 atoms, 4 k-points): 60 s (6 steps) and 72 s (10 steps) on 16 vCPUs (AMD EPYC).", "r²SCAN single point, 4 runs (108 atoms): from 50 s (4 k-points, spin-polarised) to 83 s (16 k-points) on 16 vCPUs (AMD EPYC), summing to 4.0 min.", "r²SCAN single point, 2 runs (18 atoms): 8 s (24 k-points) and 14 s (96 k-points) on 4 vCPUs (AMD EPYC).", "Together these used 2.6 vCPU-hours.", "Its runs, timed or not, include those on the perfect crystal."]}}